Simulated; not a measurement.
{"material": "R-3c Ga₂O₃(10-11) on P4₂/mnm SnO₂(100)", "family": "junctions of semiconductors and insulators", "design": {"substrate": "SnO2", "film": "Ga2O3 R-3c", "fit": 1}, "method": "One abrupt interface between two stoichiometric slabs in vacuum, at 0 K, with the film strained to the substrate. Indices are on the axes of each space group's standard setting. Each crystal was relaxed beforehand in r²SCAN+rVV10 in VASP. The learned potential PET-MAD ranked its faces and endings, and with D3 chose the arrangement, and but for magnetic metals and some other magnets set the film's thinning and inner displacements and each slab's far face, which DFT holds as they are. r²SCAN+rVV10 in our DFT code (PAW, 480 eV, dipole correction) relaxed up to 6 Å on each side of the interface, and the same atoms of each slab alone, for up to three pairs of endings. The values are those of the pair with the highest work of separation less the cost of its two cuts, which is the potential's less what the bare slabs gain in DFT. Band edges are those of the unstrained bulk crystals in HSE06, plus any spin–orbit shift from r²SCAN in VASP, lined up by the atoms' potentials in each slab's middle, and followed to the interface along any field there.", "check_against_measurements": {"summary": "The valence offsets were compared with published measurements on 103 pairs, whatever face was measured, and the conduction offsets on 40, many of them derived from measured gaps. They were 0.91 and 0.93 eV off (root mean square). Half of the valence offsets were within 0.38 eV, but 19 missed by over 1 eV, and the worst by 3.9 eV. Sorted afterwards, those with a face that is said to be made neutral by a partly filled plane, or with a warning of a field, did no better than predicting no change, and those with a gap of over 6 eV were about 1.2 eV off. The work and the dipole are unchecked. About a fifth of the library was added after this comparison: most of its magnets, ordered alloys and semimetals, every crystal of over 24 atoms, and those with Pr, Nd or a noble gas.", "properties": {"valence offset": {"bar": "missed, with a mean error in a change of 0.92 eV, against a bar of 0.35 and 1.76 for predicting no change", "least_change_taken_as_resolved": "0.95 eV"}, "conduction offset": {"bar": "missed, with a mean error in a change of 0.70 eV, against a bar of 0.35 and 1.42 for predicting no change", "least_change_taken_as_resolved": "0.95 eV"}}}, "known_limit": "Our DFT code often warns that a k-mesh, which is shifted off Γ, lacks the crystal's symmetry. For 107 bulk crystals with that warning, the HSE06 gaps were within 0.1 eV of VASP's. Its effect on the slabs is untested.", "warnings": ["Nothing tests how far the two crystals would react in time, or whether this interface could be grown. Other faces, endings or oxygen contents can give very different values."], "caution": "Some of these results are doubtful; see the notes after them.", "substrate": {"formula": "SnO2", "space_group": "P4_2/mnm", "lattice_lengths_A": [4.752, 4.752, 3.205], "face": "(100)", "cells_in_the_ending": 1, "outer_planes_before_relaxing": "O, Sn at 0.9 Å, O at 1.8 Å, O at 2.4 Å", "on_the_relaxed_bare_face": "each element's outermost atom lies at a depth of 0.0 Å for O and 1.0 Å for Sn", "hse06_gap_eV": 2.85, "r2scan_rvv10_gap_without_spin_orbit_coupling_eV": 1.75, "spin_orbit_coupling_included": true, "bare_ionisation_energy_eV": 9.28, "bare_electron_affinity_eV": 6.43}, "film": {"formula": "Ga2O3", "space_group": "R-3c", "lattice_lengths_A": [4.985, 4.985, 13.421], "face": "(10-11)", "cells_in_the_ending": 1, "outer_planes_before_relaxing": "O, Ga at 0.4 Å, O at 0.8 Å, Ga at 1.2 Å", "on_the_relaxed_bare_face": "each element's outermost atom lies at a depth of 0.0 Å for O and 0.8 Å for Ga", "note": "The lattice lengths are the unstrained crystal's, and the bare levels the strained film's.", "hse06_gap_eV": 4.63, "r2scan_rvv10_gap_without_spin_orbit_coupling_eV": 3.53, "spin_orbit_coupling_included": true, "bare_ionisation_energy_eV": 9.11, "bare_electron_affinity_eV": 4.48}, "fit": "2 cells of Ga₂O₃(10-11) on 3 of SnO₂(100), with [1-210] along [010], in 45.7 Å² and 162 atoms; the film is strained by +2.3% and −4.7% in the plane and +1.5% along its normal", "values": {"valence_offset_eV": 0.63, "conduction_offset_eV": 2.42, "work_of_separation_J_per_m2": 1.39, "shortest_distance_across_A": 1.92, "interface_dipole_eV": 0.46, "alignment": "staggered (type II), with the lower conduction edge in SnO₂ and the higher valence edge in Ga₂O₃"}, "standard_errors": {}, "definitions": {"valence_offset_eV": "The film's valence edge less the substrate's.", "conduction_offset_eV": "The film's conduction edge less the substrate's.", "work_of_separation_J_per_m2": "The energy to part the interface into two relaxed slabs, with the film still strained.", "shortest_distance_across_A": "The shortest distance between an atom of the substrate and one of the film.", "interface_dipole_eV": "How far joining raises the film's levels against the substrate's, from where a common vacuum level puts them."}, "search": ["the learned potential PET-MAD, with D3's dispersion, relaxed 32 placings, and has a work of separation of 1.32 J/m² for this one", "SnO₂ ends, before relaxing and in one cell of its face, in O, Sn at 0.9 Å, O at 1.8 Å, O at 2.4 Å", "Ga₂O₃ ends, before relaxing and in one cell of its face, in O, Ga at 0.4 Å, O at 0.8 Å, Ga at 1.2 Å"], "other_endings": [], "bonding": "shortest distance across 1.92 Å (Ga–O, the film's atom first); contacts within 1.17 times their covalent radii and 0.7 Å of both atoms' shortest: Ga–O 6.6 per nm² at 1.92–2.12 Å, O–Sn 4.4 per nm² at 2.03–2.08 Å", "structure": {"cell_A": [[0.0, 4.752, 0.0], [-9.614, 0.0, 0.0], [0.0, 0.0, 51.2]], "symbols": "O Sn O O Sn O O Sn O O Sn O O Sn O O Sn O O Sn O O Sn O O Sn O O Sn O O Sn O O Sn O O Sn O O Sn O O Sn O O Sn O O Sn O O Sn O O Sn O O Sn O O Sn O O Sn O O Sn O O Sn O O Ga O Ga O O Ga O Ga O O Ga O Ga O O Ga O Ga O O Ga O Ga O O Ga O Ga O O Ga O Ga O O Ga O Ga O O Ga O Ga O O Ga O Ga O O Ga O Ga O O Ga O Ga O O Ga O Ga O O Ga O Ga O O Ga O Ga O O Ga O Ga O O Ga O Ga O O Ga O Ga O", "substrate_atoms": 72, "positions_from_the_learned_potential_A": [[-6.41, 1.73, 6.58], [-4.81, 2.32, 7.61], [-6.41, 3.43, 8.47], [-4.81, 0.97, 9.13], [-6.41, 0.01, 10.01], [-4.81, 3.82, 10.92], [-6.41, 1.45, 11.47], [-4.81, 2.38, 12.38], [-6.41, 3.3, 13.31], [-4.81, 0.92, 13.84], [-6.41, 0.0, 14.76], [-4.81, 3.83, 15.68], [-6.41, 1.45, 16.21], [-4.81, 2.38, 17.14], [-6.41, 3.3, 18.06], [-4.81, 0.92, 18.59], [-6.41, 0.0, 19.51], [-4.81, 3.83, 20.45], [-6.4, 1.44, 21.01], [-4.79, 2.33, 21.88], [-6.34, 3.26, 22.86], [-4.72, 0.87, 23.48], [-6.51, 0.05, 24.17], [-6.33, 0.97, 25.87], [-3.21, 1.73, 6.58], [-1.6, 2.32, 7.61], [-3.2, 3.43, 8.47], [-1.6, 0.97, 9.13], [-3.21, 0.01, 10.01], [-1.6, 3.82, 10.92], [-3.2, 1.45, 11.47], [-1.6, 2.38, 12.38], [-3.2, 3.3, 13.31], [-1.6, 0.92, 13.84], [-3.2, 0.0, 14.76], [-1.6, 3.83, 15.68], [-3.2, 1.45, 16.21], [-1.6, 2.38, 17.14], [-3.2, 3.3, 18.06], [-1.6, 0.92, 18.59], [-3.2, 0.0, 19.51], [-1.62, 3.84, 20.43], [-3.19, 1.43, 20.99], [-1.59, 2.39, 21.88], [-3.23, 3.27, 22.82], [-1.65, 1.03, 23.43], [-3.1, 4.63, 24.29], [-1.54, 3.74, 25.18], [-0.0, 1.73, 6.58], [-8.01, 2.32, 7.61], [-9.61, 3.43, 8.47], [-8.01, 0.97, 9.13], [-0.0, 0.01, 10.01], [-8.01, 3.82, 10.92], [-9.61, 1.45, 11.47], [-8.01, 2.38, 12.38], [0.0, 3.3, 13.31], [-8.01, 0.92, 13.84], [0.0, 0.0, 14.76], [-8.01, 3.83, 15.68], [0.0, 1.45, 16.21], [-8.01, 2.38, 17.14], [0.0, 3.3, 18.06], [-8.01, 0.92, 18.59], [0.0, 0.0, 19.51], [-8.0, 3.84, 20.43], [-0.01, 1.46, 20.95], [-8.03, 2.43, 21.88], [-0.04, 3.38, 22.73], [-8.06, 0.97, 23.24], [-0.05, 0.08, 24.29], [-8.1, 3.84, 25.02], [-5.73, 4.03, 44.62], [-6.4, 2.57, 43.85], [-7.79, 1.37, 43.71], [-9.41, 2.33, 43.38], [-0.08, 4.11, 43.0], [-7.09, 3.41, 42.27], [-7.99, 0.25, 42.08], [-9.37, 1.62, 41.57], [-5.91, 2.64, 41.04], [-6.68, 0.96, 40.76], [-8.93, 4.26, 40.31], [-0.07, 2.6, 39.9], [-6.25, 3.56, 39.43], [-7.62, 0.23, 39.08], [-8.4, 1.9, 38.66], [-5.83, 0.97, 38.22], [-6.61, 2.64, 37.81], [-7.98, 4.08, 37.4], [-9.35, 2.64, 36.99], [-0.51, 0.97, 36.57], [-7.56, 1.9, 36.14], [-8.34, 0.24, 35.72], [-0.09, 3.55, 35.31], [-6.27, 2.61, 34.91], [-7.05, 4.27, 34.49], [-9.28, 0.97, 34.05], [-0.45, 2.64, 33.64], [-6.63, 1.7, 33.23], [-7.99, 0.26, 32.82], [-8.78, 3.35, 32.4], [-6.21, 4.28, 31.97], [-7.0, 2.61, 31.56], [-8.38, 1.15, 31.16], [-0.1, 2.57, 30.69], [-5.68, 1.9, 30.35], [-7.93, 3.31, 29.92], [-8.7, 0.22, 29.5], [-0.42, 1.63, 28.94], [-6.59, 2.58, 28.71], [-7.46, 0.98, 28.33], [-9.6, 4.08, 27.66], [-5.43, 0.12, 27.33], [-6.73, 3.53, 27.17], [-8.03, 0.09, 26.7], [-9.2, 1.37, 25.87], [-0.92, 1.65, 44.62], [-1.59, 0.19, 43.85], [-2.99, 3.75, 43.71], [-4.6, 4.7, 43.38], [-4.89, 1.74, 43.0], [-2.29, 1.03, 42.27], [-3.19, 2.63, 42.08], [-4.56, 3.99, 41.57], [-1.11, 0.26, 41.04], [-1.88, 3.34, 40.76], [-4.13, 1.89, 40.31], [-4.88, 0.23, 39.9], [-1.45, 1.19, 39.43], [-2.81, 2.61, 39.08], [-3.59, 4.27, 38.66], [-1.02, 3.35, 38.22], [-1.8, 0.27, 37.81], [-3.17, 1.7, 37.4], [-4.54, 0.26, 36.99], [-5.32, 3.35, 36.57], [-2.75, 4.28, 36.14], [-3.53, 2.61, 35.72], [-4.9, 1.17, 35.31], [-1.46, 0.23, 34.91], [-2.24, 1.9, 34.49], [-4.48, 3.35, 34.05], [-5.26, 0.27, 33.64], [-1.82, 4.08, 33.23], [-3.19, 2.64, 32.82], [-3.97, 0.97, 32.4], [-1.4, 1.9, 31.97], [-2.13, 0.22, 31.52], [-3.51, 3.56, 31.19], [-4.89, 0.24, 30.75], [-0.85, 4.24, 30.28], [-3.02, 1.01, 29.89], [-3.84, 2.66, 29.55], [-5.16, 4.06, 29.12], [-1.77, 0.31, 28.53], [-2.69, 3.5, 28.25], [-4.69, 1.76, 27.86], [-0.51, 2.41, 27.06], [-2.11, 1.35, 26.81], [-3.43, 2.62, 26.8], [-4.27, 3.94, 25.81]], "relaxed_positions_A": [[-6.41, 1.73, 6.58], [-4.81, 2.32, 7.61], [-6.41, 3.43, 8.47], [-4.81, 0.97, 9.13], [-6.41, 0.01, 10.01], [-4.81, 3.82, 10.92], [-6.41, 1.45, 11.47], [-4.81, 2.38, 12.38], [-6.41, 3.3, 13.31], [-4.81, 0.92, 13.84], [-6.41, 0.0, 14.76], [-4.81, 3.83, 15.68], [-6.41, 1.45, 16.21], [-4.81, 2.38, 17.14], [-6.41, 3.3, 18.06], [-4.81, 0.92, 18.59], [-6.41, 0.0, 19.51], [-4.81, 3.82, 20.44], [-6.4, 1.44, 20.99], [-4.79, 2.32, 21.89], [-6.34, 3.27, 22.84], [-4.72, 0.88, 23.47], [-6.5, 0.04, 24.17], [-6.34, 0.98, 25.86], [-3.21, 1.73, 6.58], [-1.6, 2.32, 7.61], [-3.2, 3.43, 8.47], [-1.6, 0.97, 9.13], [-3.21, 0.01, 10.01], [-1.6, 3.82, 10.92], [-3.2, 1.45, 11.47], [-1.6, 2.38, 12.38], [-3.2, 3.3, 13.31], [-1.6, 0.92, 13.84], [-3.2, 0.0, 14.76], [-1.6, 3.83, 15.68], [-3.2, 1.45, 16.21], [-1.6, 2.38, 17.14], [-3.2, 3.3, 18.06], [-1.6, 0.92, 18.59], [-3.2, 0.0, 19.51], [-1.62, 3.82, 20.41], [-3.19, 1.43, 20.98], [-1.59, 2.39, 21.88], [-3.23, 3.28, 22.81], [-1.65, 1.03, 23.42], [-3.1, 4.63, 24.3], [-1.54, 3.73, 25.15], [-0.0, 1.73, 6.58], [-8.01, 2.32, 7.61], [-9.61, 3.43, 8.47], [-8.01, 0.97, 9.13], [-0.0, 0.01, 10.01], [-8.01, 3.82, 10.92], [-9.61, 1.45, 11.47], [-8.01, 2.38, 12.38], [0.0, 3.3, 13.31], [-8.01, 0.92, 13.84], [0.0, 0.0, 14.76], [-8.01, 3.83, 15.68], [0.0, 1.45, 16.21], [-8.01, 2.38, 17.14], [0.0, 3.3, 18.06], [-8.01, 0.92, 18.59], [0.0, 0.0, 19.51], [-8.0, 3.83, 20.42], [-0.01, 1.46, 20.95], [-8.03, 2.43, 21.89], [-0.03, 3.4, 22.71], [-8.04, 0.96, 23.23], [-0.05, 0.08, 24.28], [-8.11, 3.82, 25.0], [-5.74, 4.01, 44.61], [-6.41, 2.56, 43.83], [-7.8, 1.36, 43.7], [-9.42, 2.32, 43.36], [-0.09, 4.1, 42.99], [-7.1, 3.4, 42.25], [-8.0, 0.24, 42.06], [-9.38, 1.61, 41.56], [-5.92, 2.62, 41.02], [-6.69, 0.95, 40.75], [-8.94, 4.25, 40.3], [-0.08, 2.59, 39.88], [-6.26, 3.55, 39.42], [-7.63, 0.22, 39.06], [-8.41, 1.89, 38.64], [-5.84, 0.96, 38.21], [-6.62, 2.63, 37.79], [-7.99, 4.07, 37.38], [-9.35, 2.62, 36.98], [-0.52, 0.96, 36.56], [-7.57, 1.89, 36.12], [-8.35, 0.22, 35.71], [-0.1, 3.53, 35.3], [-6.28, 2.59, 34.89], [-7.06, 4.26, 34.47], [-9.29, 0.96, 34.04], [-0.46, 2.63, 33.62], [-6.64, 1.69, 33.21], [-8.0, 0.25, 32.8], [-8.79, 3.34, 32.39], [-6.22, 4.27, 31.95], [-7.01, 2.6, 31.56], [-8.38, 1.14, 31.14], [-0.11, 2.56, 30.68], [-5.69, 1.89, 30.34], [-7.94, 3.3, 29.9], [-8.71, 0.2, 29.49], [-0.43, 1.61, 28.92], [-6.61, 2.58, 28.7], [-7.46, 0.96, 28.31], [-9.62, 4.06, 27.64], [-5.46, 0.11, 27.33], [-6.74, 3.5, 27.14], [-8.06, 0.06, 26.7], [-9.21, 1.36, 25.86], [-0.93, 1.64, 44.61], [-1.6, 0.18, 43.83], [-2.99, 3.74, 43.7], [-4.61, 4.69, 43.36], [-4.9, 1.73, 42.99], [-2.29, 1.02, 42.25], [-3.2, 2.62, 42.06], [-4.57, 3.98, 41.56], [-1.12, 0.25, 41.02], [-1.89, 3.32, 40.75], [-4.14, 1.87, 40.3], [-4.88, 0.21, 39.88], [-1.45, 1.18, 39.42], [-2.82, 2.59, 39.06], [-3.6, 4.26, 38.64], [-1.03, 3.34, 38.21], [-1.81, 0.25, 37.79], [-3.18, 1.69, 37.38], [-4.55, 0.25, 36.98], [-5.33, 3.34, 36.56], [-2.76, 4.27, 36.12], [-3.54, 2.6, 35.71], [-4.91, 1.16, 35.3], [-1.47, 0.22, 34.89], [-2.25, 1.89, 34.47], [-4.49, 3.34, 34.04], [-5.27, 0.25, 33.62], [-1.83, 4.07, 33.21], [-3.19, 2.62, 32.8], [-3.98, 0.96, 32.39], [-1.41, 1.89, 31.95], [-2.14, 0.21, 31.51], [-3.51, 3.55, 31.16], [-4.9, 0.23, 30.75], [-0.87, 4.23, 30.26], [-3.03, 1.0, 29.87], [-3.86, 2.64, 29.53], [-5.18, 4.05, 29.11], [-1.79, 0.28, 28.54], [-2.7, 3.47, 28.23], [-4.72, 1.75, 27.85], [-0.53, 2.39, 27.07], [-2.14, 1.33, 26.79], [-3.46, 2.6, 26.78], [-4.29, 3.91, 25.77]], "largest_force_eV_per_A": 0.063}, "notes_on_the_results": {"warnings": ["The joined cell has rearranged, moving an atom of O in SnO₂ by 2.5 Å, and another search could end elsewhere.", "The crystals have begun to react or mix, and the values include that. These atoms have lost at least half of their shortest bonds to their own crystal, and are bonded to the other: 1 O of SnO₂ (from Sn to Ga)."]}, "run_times": ["structure search with the learned potential PET-MAD and D3 (162 atoms): 296 s on 16 vCPUs (Intel Xeon).", "r²SCAN+rVV10 potentials and edges of a bulk crystal in our DFT code, 2 runs (6 to 10 atoms): 5 to 6 s each on 16 vCPUs (AMD EPYC, Intel Xeon).", "HSE06 band edges of a bulk crystal in our DFT code, 2 runs (6 to 10 atoms): 5 to 7 s each on 16 vCPUs (AMD EPYC).", "r²SCAN+rVV10 relaxation of a slab in our DFT code, 3 runs (72 to 162 atoms): 81 to 305 s each on 16 vCPUs (AMD EPYC).", "r²SCAN+rVV10 single point of a slab in our DFT code, 3 runs (72 to 162 atoms): 29 to 128 s each on 16 vCPUs (AMD EPYC)."]}